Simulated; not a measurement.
{"formula": "CsAgNpSe3", "space_group": "Cmcm", "property": "orbital make-up of the electronic states", "method": {"name": "r²SCAN+rVV10, with Löwdin's projections of the states", "program": "our DFT code", "known_error": "In our tests on 61 crystals, our DFT code and VASP agreed within 0.05 eV on a centre and 1 point on a share nine times in ten, but another choice of orbitals often changes a share by 10 to 60% of itself, and typically moves a centre by 0.1 eV, or by 0.3 for an early metal's d and 0.7 for a metal's p."}, "notes": ["Our DFT code projects the states on free atoms' orbitals, made orthogonal by Löwdin's method, and our own script averages over energy, so counts and shares are approximate.", "A shell's centre is the mean energy of the middle 80% of its filled states, over all its element's atoms, and its marks are the means around their 10% and 90% points. Its count includes its share of the bonds, so a formally empty shell has one too.", "Energies are from the valence-band top, and states are counted down to −12 eV, or −17 for Cs 5p, Np 6d and Se 4p. A shell may have gaps between its marks, so its centre is a mean and needn't be a level. Weight in a distant band can pull a mark far out, and the centre too.", "In reality the 5f states of Np are much changed by spin–orbit coupling and by correlation, which are left out, so their figures are only a rough guide.", "The shares of the highest filled and the lowest empty state are means over any states that are degenerate with them. Those within 0.3 eV can differ, since a flatter band nearby can outweigh that state.", "The rest of the states lies in shells that aren't named, such as most elements' outer s, or in no orbital, as between the atoms. Most metals' empty p shells aren't projected on, so their neighbours' counts and shares take in part of that weight.", "The empty d shell of Cs isn't projected on, so the other atoms' shares take in part of that weight.", "The d shell of Np is wide enough to take in part of the neighbours' states, so its weight in the filled states can be too high.", "These states are calculated without spin–orbit coupling, which would split Cs 5p and Se 4p.", "The remaining notes are on the crystal's structure and ground state.", "A partly filled 5f shell has several states in r²SCAN, and a calculation can end in one that is up to 0.1 eV per atom above the lowest, with another gap and another ranking of the magnetic orders.", "The ground state's moments on neptunium are the spins alone, without the orbital moments that spin–orbit coupling brings. The real moments on neptunium, and their order, may be quite different, or they may vanish.", "r²SCAN puts the filled 5f levels of neptunium too high and the empty ones too low, so the real gap may be much wider than r²SCAN's.", "With spin–orbit coupling a gap in r²SCAN+rVV10 is usually too narrow, so it needn't be nearer the real one than the gap without.", "r²SCAN+rVV10 can choose the wrong magnetic order, or give one to a crystal that really has none."], "caution": "The crystal's structure or ground state is in some doubt; see the notes after the results.", "values": {"filled_shells": {"Cs 5p": {"electrons_per_atom": 6.0, "centre_eV": -8.09, "lower_mark_eV": -8.4, "upper_mark_eV": -7.8}, "Ag 4d": {"electrons_per_atom": 9.7, "centre_eV": -3.8, "lower_mark_eV": -4.4, "upper_mark_eV": -1.6}, "Np 6d": {"electrons_per_atom": 2.3, "centre_eV": null, "lower_mark_eV": null, "upper_mark_eV": -1.2}, "Np 5f": {"electrons_per_atom": 4.0, "centre_eV": -0.83, "lower_mark_eV": -1.7, "upper_mark_eV": -0.3}, "Se 4p": {"electrons_per_atom": 4.6, "centre_eV": -2.02, "lower_mark_eV": -4.1, "upper_mark_eV": -0.6}}, "shares_within_0.3_eV_of_the_valence_band_top_percent": {"Se 4p": 44, "Np 5f": 43, "Ag 4d": 8, "Np 6d": 2, "the rest": 3}, "shares_within_0.3_eV_of_the_conduction_band_bottom_percent": {"Np 5f": 84, "Se 4p": 9, "Np 6d": 3, "Ag 4d": 1, "the rest": 2}, "shares_of_the_highest_filled_state_percent": {"Se 4p": 49, "Np 5f": 39, "Ag 4d": 11, "the rest": 2}, "shares_of_the_lowest_empty_state_percent": {"Np 5f": 86, "Se 4p": 8, "Ag 4d": 2, "Np 6d": 2, "the rest": 2}, "other_spins_edge_below_the_valence_band_top_eV": 0.16, "other_spins_edge_above_the_conduction_band_bottom_eV": 0.93, "top_and_bottom_have_opposite_spins": false}, "structure": {"cell": {"a": 4.237, "b": 15.598, "c": 10.841}, "sites": [["Cs", "4c", 0, 0.255, 0.25], ["Ag", "4c", 0, 0.5421, 0.25], ["Np", "4a", 0, 0, 0], ["Se", "4c", 0, 0.9409, 0.25], ["Se", "8f", 0, 0.3795, 0.5395]], "relaxed_in": "r²SCAN+rVV10", "starting_structure": "a guess, made by putting other elements into another crystal's structure, and relaxing or resizing it with learned potentials"}, "ground_state": {"method": "r²SCAN+rVV10", "program": "our DFT code", "energy_above_hull_meV_per_atom": 0, "magnetic_order": "ferromagnetic", "kind_of_order_is_decided_in_this_method": false}, "notes_on_the_results": {"notes": ["Part of Np 6d lies far down, among the s bands, which pull its lower mark down to −12.2 eV, and can pull its centre too, which comes out at −3.66 eV, so neither is given as a value.", "The highest energy at which Cs 5p holds most of the states is −7.78 eV, and the next band begins 3.00 eV above that.", "The remaining notes are on the crystal's structure and ground state.", "The magnetic order is undecided, since the states that were compared may fill their orbitals differently."]}, "run_times": {"this_property": ["Our DFT code, r²SCAN+rVV10 single point with density of states (12 atoms, 147 k-points, 980-point k-mesh for the density of states, spin-polarised): 10 min on 16 vCPUs (Intel Xeon)."]}}